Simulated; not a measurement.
{"formula": "KP7", "space_group": "Pbcm", "property": "Bader charges", "method": {"name": "r²SCAN+rVV10, with Bader's analysis of the density", "program": "our DFT code", "known_error": "In our tests on over 100 crystals, our DFT code's and VASP's mean charges of an element differed by 0.01 e in the median, and by about 0.3 e at most, in perchlorates, where our DFT code's match a calculation with all the electrons."}, "notes": ["Sites are numbered by element in the order of the structure's list, and are given only where an element's atoms differ by 0.05 e or more.", "A Bader charge is not an oxidation state: in a salt it's usually smaller, and in an alloy it also counts how the atoms share the space.", "Our own script averages the atoms' charges, and gives any maximum of the density on a bond between two like atoms of a non-metal or metalloid to those atoms.", "The remaining notes are on the crystal's structure and ground state.", "The gap in r²SCAN+rVV10 is typically 20 to 30% too narrow, by our tests."], "values": {"mean_charges_e": {"K": 0.84, "P": -0.12}, "charges_of_unlike_sites_e": {"P1": -0.15, "P2": -0.28, "P3": -0.05, "P4": -0.1, "P5": -0.07}, "mean_basin_volumes_Å3": {"K": 22.5, "P": 23.9}}, "structure": {"cell": {"a": 8.653, "b": 9.086, "c": 9.662}, "sites": [["K", "4c", 0.2004, 0.25, 0], ["P", "4d", 0.0748, 0.6925, 0.25], ["P", "4d", 0.2425, 0.5195, 0.25], ["P", "4d", 0.4494, 0.6516, 0.25], ["P", "8e", 0.1688, 0.6127, 0.6344], ["P", "8e", 0.4099, 0.6779, 0.5915]], "relaxed_in": "r²SCAN+rVV10", "starting_structure": "a guess, made by putting other elements into another crystal's structure, and relaxing or resizing it with learned potentials"}, "ground_state": {"method": "r²SCAN+rVV10", "program": "our DFT code", "energy_above_hull_meV_per_atom": 13, "magnetic_order": "none"}, "notes_on_the_results": {"notes": ["The remaining notes are on the crystal's structure and ground state.", "Another structure of this formula, one built by analogy in space group P1, is large and not calculated here, and lies about 9 meV per atom below the crystal by learned potentials' estimate. The estimate rests on a structure that a learned potential relaxed, and DFT didn't."]}, "run_times": {"this_property": ["Our DFT code, r²SCAN+rVV10 single point with Bader charges (32 atoms, 54 k-points): 35 s on 16 vCPUs (Intel Xeon)."]}}